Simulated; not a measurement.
{"material": "amorphous Si₇₅Y₁₉Al₆ oxide", "family": "silicate, aluminate and oxynitride glasses", "design": {"Al": 6, "Mg": 0, "Sr": 0, "La": 0, "Y": 19, "Sc": 0, "Ta": 0, "Ti": 0, "nitrogen": 0}, "nominal_atomic_percent": {"Si": 26.09, "Y": 6.61, "Al": 2.09, "O": 65.22}, "method": "One small cell of this glass, which a learned potential quenched from the melt. r²SCAN in the DFT code relaxed the atoms without spin, in a cell whose volume the potential had set, and HSE06 was run on the result. A gap lies between a cell's highest filled and lowest empty levels at Γ, so tail and defect states count. The formation energy is from the elements' crystals and O₂ and N₂ molecules, with no correction. The quench is many orders of magnitude faster than any real melt's, and the glass has no hydrogen or pores, so a deposited film may be denser or lighter. This composition may crystallise or unmix when it is really melted.", "check_against_measurements": "None of these values has been checked against measurements.", "atoms_in_the_cell": {"Al": 2, "O": 52, "Si": 20, "Y": 6}, "shows_crystalline_order": false, "formation_energy_ev_per_atom": -3.08, "r2scan_gap_ev": 5.032, "hse06_gap_ev": 6.12, "relaxation": {"converged": true, "steps": 11, "energy_change_ev": -0.117, "largest_force_left_ev_per_angstrom": 0.031}, "structure_from_the_learned_potential": {"cubic_cell_side_angstrom": 10.526, "positions_angstrom": {"Al": [[2.613, 3.915, 3.779], [3.8, 9.462, 5.161]], "O": [[0.315, 2.95, 7.084], [4.365, 6.235, 2.467], [6.049, 1.789, 2.919], [8.443, 5.446, 3.53], [0.995, 3.458, 4.416], [10.208, 6.137, 0.699], [10.202, 4.704, 8.993], [9.093, 2.723, 5.126], [10.244, 3.232, 1.178], [10.471, 6.964, 3.433], [2.262, 9.574, 6.107], [6.122, 9.815, 8.916], [4.639, 1.075, 7.695], [9.529, 2.191, 9.38], [6.496, 7.788, 0.429], [6.956, 1.764, 6.518], [3.584, 9.367, 8.652], [8.077, 6.33, 9.643], [8.449, 8.209, 4.527], [3.761, 7.823, 4.594], [3.31, 6.475, 8.038], [5.069, 3.506, 7.473], [5.015, 9.416, 6.4], [0.553, 0.991, 5.372], [3.037, 6.527, 0.203], [4.152, 9.076, 0.728], [5.406, 5.892, 9.527], [4.021, 0.063, 3.836], [7.894, 8.371, 7.194], [3.643, 4.722, 4.889], [3.275, 4.249, 9.606], [5.973, 2.32, 0.376], [8.381, 3.691, 7.486], [1.659, 9.284, 10.145], [6.771, 4.07, 5.372], [3.562, 2.649, 3.017], [9.512, 6.556, 5.877], [8.302, 1.543, 1.27], [4.714, 2.068, 5.22], [6.49, 10.286, 1.214], [10.427, 7.272, 8.786], [3.265, 0.906, 10.304], [2.094, 5.024, 2.42], [2.131, 7.681, 2.287], [5.682, 8.424, 2.818], [0.854, 9.391, 3.887], [6.805, 5.204, 1.25], [10.357, 9.062, 6.343], [9.617, 9.76, 9.668], [0.287, 0.792, 0.76], [10.413, 8.858, 1.546], [5.917, 6.34, 4.503]], "Si": [[0.203, 9.803, 0.262], [0.718, 8.249, 2.765], [0.157, 2.564, 5.497], [3.731, 5.758, 9.458], [3.212, 9.872, 10.204], [7.824, 3.102, 6.087], [6.676, 6.165, 0.009], [6.702, 1.368, 1.413], [9.789, 6.098, 9.695], [2.865, 6.327, 1.802], [9.687, 1.937, 0.478], [9.766, 3.355, 8.266], [4.949, 9.97, 7.878], [0.851, 9.952, 5.387], [4.921, 7.266, 3.657], [8.985, 8.135, 6.118], [5.377, 2.141, 6.665], [4.545, 1.565, 3.68], [5.658, 8.925, 1.302], [9.074, 6.702, 4.287]], "Y": [[6.312, 4.564, 3.244], [1.708, 8.094, 8.0], [7.893, 8.714, 9.235], [4.855, 5.436, 6.33], [10.339, 4.844, 2.357], [4.395, 2.518, 9.545]]}}, "structure_relaxed_by_dft": {"cubic_cell_side_angstrom": 10.526, "positions_angstrom": {"Al": [[2.638, 3.896, 3.802], [3.784, 9.444, 5.157]], "O": [[0.301, 2.936, 7.101], [4.357, 6.253, 2.446], [6.062, 1.757, 2.947], [8.496, 5.428, 3.527], [1.014, 3.455, 4.443], [10.247, 6.159, 0.688], [10.198, 4.683, 9.019], [9.101, 2.714, 5.142], [9.967, 3.268, 1.203], [10.455, 6.988, 3.4], [2.232, 9.525, 6.118], [6.144, 9.835, 8.892], [4.658, 1.077, 7.715], [9.483, 2.18, 9.371], [6.516, 7.822, 0.416], [6.958, 1.753, 6.505], [3.591, 9.391, 8.668], [8.1, 6.366, 9.649], [8.413, 8.199, 4.517], [3.778, 7.798, 4.603], [3.327, 6.486, 8.055], [5.097, 3.501, 7.466], [4.986, 9.392, 6.409], [0.586, 0.994, 5.382], [3.016, 6.501, 0.193], [4.12, 8.998, 0.72], [5.423, 5.905, 9.54], [4.002, 0.05, 3.84], [7.856, 8.291, 7.183], [3.636, 4.732, 4.918], [3.302, 4.247, 9.586], [6.004, 2.405, 0.427], [8.369, 3.694, 7.486], [1.666, 9.325, 10.156], [6.781, 4.068, 5.364], [3.589, 2.646, 3.023], [9.514, 6.568, 5.848], [8.273, 1.374, 1.223], [4.69, 2.045, 5.242], [6.345, 10.319, 1.176], [10.451, 7.254, 8.766], [3.346, 0.9, 10.396], [2.12, 5.004, 2.42], [2.112, 7.668, 2.278], [5.674, 8.431, 2.825], [0.887, 9.396, 3.887], [6.817, 5.244, 1.249], [10.278, 9.109, 6.314], [9.64, 9.789, 9.663], [0.313, 0.876, 0.733], [10.422, 8.93, 1.544], [5.942, 6.332, 4.46]], "Si": [[0.212, 9.869, 0.259], [0.705, 8.269, 2.755], [0.165, 2.562, 5.509], [3.751, 5.751, 9.463], [3.228, 9.883, 10.224], [7.823, 3.086, 6.092], [6.697, 6.2, 0.013], [6.666, 1.362, 1.415], [9.807, 6.095, 9.692], [2.858, 6.321, 1.792], [9.615, 1.929, 0.467], [9.745, 3.348, 8.274], [4.954, 9.976, 7.88], [0.831, 9.943, 5.395], [4.92, 7.257, 3.638], [8.955, 8.126, 6.099], [5.383, 2.128, 6.668], [4.555, 1.549, 3.699], [5.627, 8.91, 1.294], [9.075, 6.717, 4.265]], "Y": [[6.409, 4.564, 3.232], [1.741, 8.085, 8.037], [7.915, 8.736, 9.214], [4.91, 5.403, 6.317], [10.385, 4.854, 2.334], [4.443, 2.519, 9.559]]}}, "run_times": ["a learned potential's quench at 7 K/ps in LAMMPS, 4 melts to a run, 4 runs (400 to 402 atoms): 3,892 to 8,270 s each on 4 vCPUs (AMD EPYC).", "a learned potential's quench of 6 small cells in LAMMPS (78 atoms): 464 s on 4 vCPUs (AMD EPYC).", "r²SCAN relaxation, 6 runs (78 to 83 atoms): 27 to 90 s each on 16 vCPUs (AMD EPYC).", "r²SCAN single point, 6 runs (78 to 83 atoms): 6 to 12 s each on 16 vCPUs (AMD EPYC).", "HSE06 single point, 6 runs (78 to 83 atoms): 15 to 22 s each on 16 vCPUs (AMD EPYC, Intel Xeon)."]}